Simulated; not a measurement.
{"material": "P6₃/mmc BaNiO₃(11-20) on R-3m B(01-12)", "family": "junctions of semiconductors and insulators", "design": {"substrate": "B", "film": "BaNiO3", "fit": 1}, "method": "One abrupt interface between two stoichiometric slabs in vacuum, at 0 K, with the film strained to the substrate. Indices are on the axes of each space group's standard setting. Each crystal was relaxed beforehand in r²SCAN+rVV10 in VASP. The learned potential PET-MAD ranked its faces and endings, and with D3 chose the arrangement, and but for magnetic metals and some other magnets set the film's thinning and inner displacements and each slab's far face, which DFT holds as they are. r²SCAN+rVV10 in our DFT code (PAW, 480 eV, dipole correction) relaxed up to 6 Å on each side of the interface, and the same atoms of each slab alone, for up to three pairs of endings. The values are those of the pair with the highest work of separation less the cost of its two cuts, which is the potential's less what the bare slabs gain in DFT. Band edges are those of the unstrained bulk crystals in HSE06, plus any spin–orbit shift from r²SCAN in VASP, lined up by the atoms' potentials in each slab's middle, and followed to the interface along any field there.", "check_against_measurements": {"summary": "The valence offsets were compared with published measurements on 103 pairs, whatever face was measured, and the conduction offsets on 40, many of them derived from measured gaps. They were 0.91 and 0.93 eV off (root mean square). Half of the valence offsets were within 0.38 eV, but 19 missed by over 1 eV, and the worst by 3.9 eV. Sorted afterwards, those with a face that is said to be made neutral by a partly filled plane, or with a warning of a field, did no better than predicting no change, and those with a gap of over 6 eV were about 1.2 eV off. The work and the dipole are unchecked. About a fifth of the library was added after this comparison: most of its magnets, ordered alloys and semimetals, every crystal of over 24 atoms, and those with Pr, Nd or a noble gas.", "properties": {"valence offset": {"bar": "missed, with a mean error in a change of 0.92 eV, against a bar of 0.35 and 1.76 for predicting no change", "least_change_taken_as_resolved": "0.95 eV"}, "conduction offset": {"bar": "missed, with a mean error in a change of 0.70 eV, against a bar of 0.35 and 1.42 for predicting no change", "least_change_taken_as_resolved": "0.95 eV"}}}, "known_limit": "Our DFT code often warns that a k-mesh, which is shifted off Γ, lacks the crystal's symmetry. For 107 bulk crystals with that warning, the HSE06 gaps were within 0.1 eV of VASP's. Its effect on the slabs is untested.", "warnings": ["Nothing tests how far the two crystals would react in time, or whether this interface could be grown. Other faces, endings or oxygen contents can give very different values."], "caution": "Some of these results are doubtful; see the notes after them.", "substrate": {"formula": "B", "space_group": "R-3m", "lattice_lengths_A": [4.896, 4.896, 12.508], "face": "(01-12)", "cells_in_the_ending": 1, "outer_planes_before_relaxing": "B, B₂ at 0.4 Å, B₂ at 1.0 Å, B₂ at 1.6 Å", "hse06_gap_eV": 2.05, "r2scan_rvv10_gap_without_spin_orbit_coupling_eV": 1.59, "spin_orbit_coupling_included": false, "bare_ionisation_energy_eV": 5.43, "bare_electron_affinity_eV": 3.37}, "film": {"formula": "BaNiO3", "space_group": "P6_3/mmc", "lattice_lengths_A": [5.616, 5.616, 4.764], "face": "(11-20)", "cells_in_the_ending": 1, "outer_planes_before_relaxing": "O₂, Ba₂Ni₂O₂ at 1.2 Å, O₂ at 2.5 Å, O₂ at 2.8 Å", "on_the_relaxed_bare_face": "each element's outermost atom lies at a depth of 0.0 Å for O, 1.2 Å for Ni and 1.2 Å for Ba", "note": "The lattice lengths are the unstrained crystal's, and the bare levels the strained film's.", "hse06_gap_eV": 3.2, "r2scan_rvv10_gap_without_spin_orbit_coupling_eV": 1.62, "spin_orbit_coupling_included": true, "bare_ionisation_energy_eV": 7.02, "bare_electron_affinity_eV": 3.83}, "fit": "1 cell of BaNiO₃(11-20) on 2 of B(01-12), with [0001] along [2-1-10], in 49.3 Å² and 200 atoms; the film is strained by +3.6% and +2.8% in the plane and −1.5% along its normal", "values": {"valence_offset_eV": -2.54, "conduction_offset_eV": -1.4, "work_of_separation_J_per_m2": 3.59, "shortest_distance_across_A": 1.34, "interface_dipole_eV": -0.94, "alignment": "staggered (type II), with the lower conduction edge in BaNiO₃ and the higher valence edge in B"}, "standard_errors": {"valence_offset_eV": 0.2, "conduction_offset_eV": 0.2, "interface_dipole_eV": 0.2}, "definitions": {"valence_offset_eV": "The film's valence edge less the substrate's.", "conduction_offset_eV": "The film's conduction edge less the substrate's.", "work_of_separation_J_per_m2": "The energy to part the interface into two relaxed slabs, with the film still strained.", "shortest_distance_across_A": "The shortest distance between an atom of the substrate and one of the film.", "interface_dipole_eV": "How far joining raises the film's levels against the substrate's, from where a common vacuum level puts them.", "standard_errors": "Rough allowances for tied endings, a field in a slab, charge in r²SCAN's bands or a semimetal's gap on the k-mesh. They aren't statistical, and leave out the method's own error."}, "search": ["the learned potential PET-MAD, with D3's dispersion, relaxed 32 placings, and has a work of separation of 4.03 J/m² for this one", "B ends, before relaxing and in one cell of its face, in B, B₂ at 0.4 Å, B₂ at 1.0 Å, B₂ at 1.6 Å", "BaNiO₃ ends, before relaxing and in one cell of its face, in O₂, Ba₂Ni₂O₂ at 1.2 Å, O₂ at 2.5 Å, O₂ at 2.8 Å"], "other_endings": [], "bonding": "shortest distance across 1.34 Å (O–B, the film's atom first); contacts within 1.17 times their covalent radii and 0.7 Å of both atoms' shortest: O–B 8.1 per nm² at 1.34–1.44 Å, Ba–B 4.1 per nm² at 3.19–3.26 Å", "structure": {"cell_A": [[4.896, 0.0, 0.0], [0.0, 10.075, 0.0], [0.0, 0.0, 53.76]], "symbols": "B B B B B B B B B B B B B B B B B B B B B B B B B B B B B B B B B B B B B B B B B B B B B B B B B B B B B B B B B B B B B B B B B B B B B B B B B B B B B B B B B B B B B B B B B B B B B B B B B B B B B B B B B B B B B B B B B B B B B B B B O O Ba Ba Ni Ni O O O O O O Ba Ba Ni Ni O O O O O O Ba Ba Ni Ni O O O O O O Ba Ba Ni Ni O O O O O O Ba Ba Ni Ni O O O O O O Ba Ba Ni Ni O O O O O O Ba Ba Ni Ni O O O O O O Ba Ba Ni Ni O O O O", "substrate_atoms": 120, "positions_from_the_learned_potential_A": [[2.45, 2.43, 7.05], [3.26, 3.79, 7.4], [1.64, 3.79, 7.4], [4.01, 2.33, 7.94], [0.88, 2.33, 7.95], [2.45, 1.38, 8.39], [2.45, 4.8, 8.5], [0.98, 3.83, 8.99], [3.91, 3.83, 8.99], [1.58, 2.27, 9.62], [3.31, 2.27, 9.62], [2.45, 3.78, 10.0], [4.9, 4.81, 10.38], [0.87, 1.28, 10.77], [4.02, 1.28, 10.77], [1.44, 4.74, 11.42], [3.45, 4.74, 11.42], [0.0, 3.77, 11.86], [4.9, 2.11, 12.0], [3.45, 1.14, 12.45], [1.44, 1.14, 12.45], [4.03, 4.61, 13.11], [0.87, 4.61, 13.11], [4.9, 1.1, 13.48], [2.45, 2.11, 13.89], [3.32, 3.64, 14.27], [1.58, 3.64, 14.27], [3.89, 2.08, 14.93], [1.0, 2.08, 14.93], [2.45, 1.11, 15.37], [2.45, 4.49, 15.51], [1.0, 3.52, 15.96], [3.89, 3.52, 15.96], [1.58, 1.95, 16.62], [3.32, 1.95, 16.62], [2.45, 3.48, 16.99], [4.9, 4.49, 17.4], [0.87, 0.98, 17.77], [4.03, 0.98, 17.77], [1.44, 4.46, 18.43], [3.45, 4.46, 18.43], [0.0, 3.49, 18.88], [4.9, 1.83, 19.02], [3.46, 0.86, 19.45], [1.44, 0.86, 19.46], [4.04, 4.33, 20.12], [0.88, 4.32, 20.13], [4.89, 0.79, 20.5], [2.48, 1.82, 20.85], [3.34, 3.32, 21.26], [1.64, 3.35, 21.28], [3.95, 1.73, 21.87], [1.06, 1.78, 21.9], [2.47, 0.81, 22.37], [2.52, 4.2, 22.54], [0.94, 3.26, 22.93], [4.1, 3.24, 22.86], [1.75, 1.86, 23.51], [3.37, 1.74, 23.47], [2.82, 3.26, 24.15], [2.45, 7.47, 7.05], [3.26, 8.83, 7.4], [1.64, 8.83, 7.4], [4.01, 7.37, 7.94], [0.88, 7.36, 7.95], [2.45, 6.41, 8.39], [2.45, 9.83, 8.5], [0.98, 8.87, 8.99], [3.91, 8.87, 8.99], [1.58, 7.3, 9.62], [3.31, 7.31, 9.62], [2.45, 8.81, 10.0], [4.9, 9.85, 10.38], [0.87, 6.32, 10.77], [4.02, 6.32, 10.77], [1.44, 9.77, 11.42], [3.45, 9.77, 11.42], [0.0, 8.8, 11.86], [4.9, 7.14, 12.0], [3.45, 6.17, 12.45], [1.44, 6.17, 12.45], [4.03, 9.65, 13.11], [0.87, 9.65, 13.11], [4.9, 6.14, 13.48], [2.45, 7.15, 13.89], [3.32, 8.68, 14.27], [1.58, 8.68, 14.27], [3.89, 7.12, 14.93], [1.0, 7.12, 14.93], [2.45, 6.15, 15.37], [2.45, 9.52, 15.51], [1.0, 8.55, 15.96], [3.89, 8.55, 15.96], [1.58, 6.99, 16.62], [3.32, 6.99, 16.62], [2.45, 8.52, 16.99], [4.9, 9.53, 17.4], [0.87, 6.02, 17.77], [4.03, 6.02, 17.77], [1.44, 9.49, 18.43], [3.45, 9.49, 18.43], [0.0, 8.52, 18.88], [4.9, 6.87, 19.02], [3.46, 5.89, 19.47], [1.44, 5.89, 19.46], [4.0, 9.36, 20.1], [0.85, 9.36, 20.11], [0.01, 5.83, 20.51], [2.41, 6.81, 20.9], [3.24, 8.38, 21.22], [1.53, 8.32, 21.23], [3.83, 6.85, 21.95], [0.94, 6.75, 21.92], [2.44, 5.88, 22.46], [2.35, 9.22, 22.45], [0.74, 8.28, 22.81], [3.91, 8.38, 22.81], [1.46, 6.73, 23.65], [3.21, 7.01, 23.66], [1.92, 8.47, 24.03], [3.32, 1.9, 46.71], [0.87, 0.47, 46.71], [3.36, 4.19, 45.49], [0.88, 8.25, 45.5], [4.55, 1.18, 45.55], [2.1, 1.18, 45.55], [0.88, 2.63, 45.51], [3.32, 9.81, 45.51], [0.88, 0.43, 44.26], [3.32, 1.93, 44.27], [3.36, 6.93, 44.21], [0.91, 5.5, 44.21], [3.34, 9.62, 42.78], [0.9, 2.81, 42.78], [4.58, 6.22, 42.95], [2.13, 6.22, 42.95], [0.91, 7.66, 42.92], [3.36, 4.78, 42.92], [0.91, 5.5, 41.71], [3.36, 6.93, 41.71], [3.35, 1.9, 41.28], [0.9, 0.46, 41.28], [3.35, 4.54, 40.05], [0.9, 7.89, 40.04], [4.58, 1.18, 40.05], [2.13, 1.18, 40.05], [0.91, 2.61, 40.04], [3.35, 9.82, 40.05], [0.9, 0.46, 38.81], [3.35, 1.9, 38.81], [3.35, 6.94, 38.52], [0.9, 5.5, 38.52], [3.35, 9.58, 37.28], [0.9, 2.85, 37.28], [4.58, 6.22, 37.28], [2.13, 6.22, 37.28], [0.91, 7.65, 37.28], [3.35, 4.79, 37.28], [0.9, 5.5, 36.04], [3.35, 6.93, 36.04], [3.35, 1.9, 35.75], [0.9, 0.46, 35.75], [3.35, 4.54, 34.51], [0.9, 7.89, 34.51], [4.58, 1.18, 34.51], [2.13, 1.18, 34.51], [0.91, 2.61, 34.51], [3.35, 9.82, 34.51], [0.9, 0.46, 33.27], [3.35, 1.9, 33.27], [3.35, 6.94, 32.98], [0.9, 5.5, 32.98], [3.35, 9.58, 31.74], [0.9, 2.85, 31.74], [4.58, 6.22, 31.74], [2.13, 6.22, 31.74], [0.91, 7.65, 31.74], [3.35, 4.79, 31.75], [0.9, 5.5, 30.5], [3.35, 6.93, 30.5], [3.57, 1.89, 30.17], [1.15, 0.45, 30.16], [3.26, 4.55, 29.06], [1.08, 7.87, 29.03], [4.8, 1.18, 28.94], [2.35, 1.18, 28.91], [1.13, 2.63, 28.94], [3.59, 9.81, 28.91], [1.12, 0.48, 27.69], [3.59, 1.89, 27.69], [3.64, 6.76, 27.43], [1.19, 5.59, 27.36], [4.03, 9.54, 26.19], [0.6, 3.13, 26.27], [4.9, 6.3, 26.18], [2.43, 6.2, 26.19], [1.74, 9.01, 25.22], [2.97, 3.72, 25.38], [1.15, 5.9, 24.77], [3.65, 6.83, 24.97]], "relaxed_positions_A": [[2.45, 2.43, 7.05], [3.26, 3.79, 7.4], [1.64, 3.79, 7.4], [4.01, 2.33, 7.94], [0.88, 2.33, 7.95], [2.45, 1.38, 8.39], [2.45, 4.8, 8.5], [0.98, 3.83, 8.99], [3.91, 3.83, 8.99], [1.58, 2.27, 9.62], [3.31, 2.27, 9.62], [2.45, 3.78, 10.0], [4.9, 4.81, 10.38], [0.87, 1.28, 10.77], [4.02, 1.28, 10.77], [1.44, 4.74, 11.42], [3.45, 4.74, 11.42], [0.0, 3.77, 11.86], [4.9, 2.11, 12.0], [3.45, 1.14, 12.45], [1.44, 1.14, 12.45], [4.03, 4.61, 13.11], [0.87, 4.61, 13.11], [4.9, 1.1, 13.48], [2.45, 2.11, 13.89], [3.32, 3.64, 14.27], [1.58, 3.64, 14.27], [3.89, 2.08, 14.93], [1.0, 2.08, 14.93], [2.45, 1.11, 15.37], [2.45, 4.49, 15.51], [1.0, 3.52, 15.96], [3.89, 3.52, 15.96], [1.58, 1.95, 16.62], [3.32, 1.95, 16.62], [2.45, 3.48, 16.99], [4.9, 4.49, 17.4], [0.87, 0.98, 17.77], [4.03, 0.98, 17.77], [1.44, 4.46, 18.43], [3.45, 4.46, 18.43], [0.0, 3.49, 18.88], [4.9, 1.83, 19.02], [3.45, 0.86, 19.46], [1.44, 0.86, 19.48], [4.04, 4.34, 20.14], [0.88, 4.33, 20.14], [4.89, 0.82, 20.5], [2.48, 1.85, 20.89], [3.34, 3.37, 21.3], [1.64, 3.39, 21.32], [3.95, 1.79, 21.9], [1.05, 1.82, 21.95], [2.48, 0.86, 22.41], [2.52, 4.23, 22.61], [0.96, 3.3, 23.0], [4.09, 3.28, 22.94], [1.73, 1.85, 23.56], [3.36, 1.78, 23.52], [2.72, 3.31, 24.16], [2.45, 7.47, 7.05], [3.26, 8.83, 7.4], [1.64, 8.83, 7.4], [4.01, 7.37, 7.94], [0.88, 7.36, 7.95], [2.45, 6.41, 8.39], [2.45, 9.83, 8.5], [0.98, 8.87, 8.99], [3.91, 8.87, 8.99], [1.58, 7.3, 9.62], [3.31, 7.31, 9.62], [2.45, 8.81, 10.0], [4.9, 9.85, 10.38], [0.87, 6.32, 10.77], [4.02, 6.32, 10.77], [1.44, 9.77, 11.42], [3.45, 9.77, 11.42], [0.0, 8.8, 11.86], [4.9, 7.14, 12.0], [3.45, 6.17, 12.45], [1.44, 6.17, 12.45], [4.03, 9.65, 13.11], [0.87, 9.65, 13.11], [4.9, 6.14, 13.48], [2.45, 7.15, 13.89], [3.32, 8.68, 14.27], [1.58, 8.68, 14.27], [3.89, 7.12, 14.93], [1.0, 7.12, 14.93], [2.45, 6.15, 15.37], [2.45, 9.52, 15.51], [1.0, 8.55, 15.96], [3.89, 8.55, 15.96], [1.58, 6.99, 16.62], [3.32, 6.99, 16.62], [2.45, 8.52, 16.99], [4.9, 9.53, 17.4], [0.87, 6.02, 17.77], [4.03, 6.02, 17.77], [1.44, 9.49, 18.43], [3.45, 9.49, 18.43], [0.0, 8.52, 18.88], [4.9, 6.87, 19.02], [3.45, 5.9, 19.49], [1.45, 5.89, 19.47], [4.0, 9.37, 20.11], [0.85, 9.37, 20.12], [0.01, 5.86, 20.51], [2.41, 6.85, 20.93], [3.25, 8.41, 21.25], [1.53, 8.36, 21.26], [3.85, 6.89, 21.99], [0.94, 6.79, 21.94], [2.44, 5.92, 22.48], [2.37, 9.25, 22.48], [0.75, 8.31, 22.86], [3.9, 8.41, 22.87], [1.45, 6.77, 23.67], [3.22, 7.01, 23.69], [2.01, 8.49, 24.04], [3.23, 1.86, 46.65], [0.78, 0.43, 46.65], [3.26, 4.15, 45.44], [0.79, 8.21, 45.44], [4.45, 1.14, 45.49], [2.0, 1.14, 45.49], [0.78, 2.59, 45.45], [3.23, 9.77, 45.46], [0.78, 0.4, 44.21], [3.23, 1.89, 44.21], [3.26, 6.89, 44.15], [0.82, 5.46, 44.15], [3.24, 9.59, 42.73], [0.81, 2.77, 42.73], [4.49, 6.18, 42.89], [2.04, 6.18, 42.89], [0.82, 7.62, 42.86], [3.26, 4.74, 42.86], [0.82, 5.46, 41.65], [3.26, 6.9, 41.65], [3.26, 1.86, 41.23], [0.81, 0.42, 41.23], [3.26, 4.51, 39.99], [0.81, 7.85, 39.99], [4.48, 1.14, 39.99], [2.03, 1.14, 39.99], [0.81, 2.57, 39.99], [3.26, 9.79, 39.99], [0.81, 0.42, 38.75], [3.26, 1.86, 38.75], [3.26, 6.9, 38.46], [0.81, 5.46, 38.46], [3.26, 9.54, 37.22], [0.81, 2.81, 37.22], [4.48, 6.18, 37.22], [2.03, 6.18, 37.22], [0.81, 7.61, 37.22], [3.26, 4.75, 37.22], [0.81, 5.46, 35.98], [3.26, 6.9, 35.98], [3.26, 1.86, 35.69], [0.81, 0.42, 35.69], [3.26, 4.51, 34.46], [0.81, 7.85, 34.45], [4.48, 1.14, 34.46], [2.03, 1.14, 34.46], [0.81, 2.57, 34.45], [3.26, 9.79, 34.46], [0.81, 0.42, 33.22], [3.26, 1.86, 33.22], [3.26, 6.9, 32.93], [0.81, 5.46, 32.93], [3.26, 9.54, 31.69], [0.81, 2.81, 31.69], [4.48, 6.18, 31.69], [2.03, 6.18, 31.69], [0.81, 7.61, 31.69], [3.26, 4.75, 31.69], [0.81, 5.46, 30.45], [3.26, 6.9, 30.45], [3.58, 1.85, 30.16], [1.16, 0.42, 30.15], [3.2, 4.51, 28.96], [1.02, 7.85, 28.96], [4.82, 1.14, 28.93], [2.37, 1.14, 28.9], [1.15, 2.58, 28.93], [3.6, 9.78, 28.9], [1.13, 0.45, 27.7], [3.61, 1.85, 27.7], [3.65, 6.75, 27.47], [1.18, 5.56, 27.37], [4.12, 9.52, 26.12], [0.52, 3.12, 26.22], [4.89, 6.3, 26.2], [2.42, 6.22, 26.21], [1.82, 9.05, 25.23], [2.89, 3.72, 25.44], [1.14, 5.94, 24.81], [3.65, 6.82, 25.0]], "largest_force_eV_per_A": 0.026}, "notes_on_the_results": {"warnings": ["In the slab of BaNiO₃, the elements' potentials have shifted from the bulk's by amounts that differ by 0.42 eV, and their mean places its edges.", "Alone, the slab of BaNiO₃ has states deep in its gap, as a face that isn't fully reconstructed does. Its bare levels, the dipole and the work may therefore be far from a real surface's, and so may the line-up where the crystals hardly bond.", "In r²SCAN's narrower gaps the two crystals' bands overlap, so charge that passes between them may make the offsets too small.", "The joined cell has rearranged, moving an atom of O in BaNiO₃ by 2.0 Å, and another search could end elsewhere.", "The crystals have begun to react or mix, and the values include that. These atoms have lost at least half of their shortest bonds to their own crystal, and are bonded to the other: 2 O of BaNiO₃ (from Ni to B)."]}, "run_times": ["structure search with the learned potential PET-MAD and D3 (200 atoms): 535 s on 16 vCPUs (AMD EPYC).", "r²SCAN+rVV10 potentials and edges of a bulk crystal in our DFT code, 2 runs (10 to 12 atoms): 4 to 5 s each on 16 vCPUs (AMD EPYC).", "HSE06 band edges of a bulk crystal in our DFT code, 2 runs (10 to 12 atoms): 7 to 9 s each on 16 vCPUs (AMD EPYC, Intel Xeon).", "r²SCAN+rVV10 relaxation of a slab in our DFT code, 3 runs (80 to 200 atoms): 85 to 770 s each on 16 vCPUs (Intel Xeon).", "r²SCAN+rVV10 single point of a slab in our DFT code, 3 runs (80 to 200 atoms): 24 to 155 s each on 16 vCPUs (Intel Xeon)."]}